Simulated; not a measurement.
{"formula": "YAgGa2", "space_group": "Pnma", "property": "plasma frequency and Fermi velocity", "method": {"name": "r²SCAN", "program": "The DFT code and BoltzTraP2 26.3.1", "known_error": "In our tests on 28 metals, its plasma frequencies missed the measured ones by 13% in the median and were mostly too high, most of all in the magnets Fe and FeSn, at 1.7 and 2.6 times the measured."}, "notes": ["BoltzTraP2 interpolated the bands from 15470 irreducible k-points. The sums over the Fermi surface are at 300 K, without spin–orbit coupling. The plasma frequency is Drude's, unscreened. All electrons are taken to have one mean free path λ, which isn't calculated. Correlations that make electrons heavier are left out."], "structure": {"cell": {"a": 6.942, "b": 4.32, "c": 10.188}, "sites": [["Y", "4c", 0.2201, 0.25, 0.1755], ["Ag", "4c", 0.4541, 0.25, 0.9043], ["Ga", "4c", 0.0725, 0.25, 0.8468], ["Ga", "4c", 0.2978, 0.25, 0.4651]], "relaxed_in": "r²SCAN", "starting_structure": "a guess, made by putting other elements into another crystal's structure, and relaxing or resizing it with learned potentials"}, "values": {"plasma_frequency_eV": 1.5, "rms_fermi_velocity_1e5_m_per_s": 4.34, "resistivity_times_mean_free_path_1e-16_ohm_m2": 104, "lowest_plasma_frequency_eV": 0.94, "highest_plasma_frequency_eV": 1.71, "resistivity_times_mean_free_path_along_best_axis_1e-16_ohm_m2": 81.5, "resistivity_times_mean_free_path_along_worst_axis_1e-16_ohm_m2": 200}, "ground_state": {"method": "r²SCAN", "program": "dft", "energy_above_hull_meV_per_atom": 20, "magnetic_order": "none"}, "notes_on_the_results": {"notes": ["The plasma frequency is 1.71 eV along a, 1.70 along b and 0.94 along c, with a root mean square of 1.50. On their own k-mesh, these sums have 0.087 states per eV and atom at the Fermi level.", "The resistivity times λ is 81.5 × 10⁻¹⁶ Ω m² along a, 86.3 along b and 200 along c, with a harmonic mean of 104."]}, "run_times": {"this_property": ["r²SCAN single point with band energies, 29 runs (16 atoms, 168 k-points): from 12 s (bands at 54 k-points) to 85 s (bands at 1,107 k-points) on 16 vCPUs (AMD EPYC), summing to 25 min.", "BoltzTraP2, band interpolation and Boltzmann transport, 5 runs (16 atoms, 6 bands): from 2 s (54 irreducible k-points) to 23 s (2,065 irreducible k-points) on 4 vCPUs (Intel Xeon), summing to 35 s.", "BoltzTraP2, band interpolation and Boltzmann transport, 2 runs (16 atoms, 6 bands): 1.9 min (5,537 irreducible k-points) and 15 min (15,470 irreducible k-points) on 32 vCPUs (Intel Xeon).", "Together these used 16 vCPU-hours."]}}